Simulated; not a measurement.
{"material": "F-43m InSb(100) on P4₂/mnm FeF₂(001)", "family": "junctions of semiconductors and insulators", "design": {"substrate": "FeF2", "film": "InSb", "fit": 1}, "method": "One abrupt interface between two stoichiometric slabs in vacuum, at 0 K, with the film strained to the substrate. Indices are on the axes of each space group's standard setting. Each crystal was relaxed beforehand in r²SCAN+rVV10 in VASP. The learned potential PET-MAD ranked its faces and endings, and with D3 chose the arrangement, and but for magnetic metals and some other magnets set the film's thinning and inner displacements and each slab's far face, which DFT holds as they are. r²SCAN+rVV10 in our DFT code (PAW, 480 eV, dipole correction) relaxed up to 6 Å on each side of the interface, and the same atoms of each slab alone, for up to three pairs of endings. The values are those of the pair with the highest work of separation less the cost of its two cuts, which is the potential's less what the bare slabs gain in DFT. Band edges are those of the unstrained bulk crystals in HSE06, plus any spin–orbit shift from r²SCAN in VASP, lined up by the atoms' potentials in each slab's middle, and followed to the interface along any field there.", "check_against_measurements": {"summary": "The valence offsets were compared with published measurements on 103 pairs, whatever face was measured, and the conduction offsets on 40, many of them derived from measured gaps. They were 0.91 and 0.93 eV off (root mean square). Half of the valence offsets were within 0.38 eV, but 19 missed by over 1 eV, and the worst by 3.9 eV. Sorted afterwards, those with a face that is said to be made neutral by a partly filled plane, or with a warning of a field, did no better than predicting no change, and those with a gap of over 6 eV were about 1.2 eV off. The work and the dipole are unchecked. About a fifth of the library was added after this comparison: most of its magnets, ordered alloys and semimetals, every crystal of over 24 atoms, and those with Pr, Nd or a noble gas.", "properties": {"valence offset": {"bar": "missed, with a mean error in a change of 0.92 eV, against a bar of 0.35 and 1.76 for predicting no change", "least_change_taken_as_resolved": "0.95 eV"}, "conduction offset": {"bar": "missed, with a mean error in a change of 0.70 eV, against a bar of 0.35 and 1.42 for predicting no change", "least_change_taken_as_resolved": "0.95 eV"}}}, "known_limit": "Our DFT code often warns that a k-mesh, which is shifted off Γ, lacks the crystal's symmetry. For 107 bulk crystals with that warning, the HSE06 gaps were within 0.1 eV of VASP's. Its effect on the slabs is untested.", "warnings": ["HSE06 can miss a magnet's gap by over 1 eV. It makes those of iron(III)'s and chromium(III)'s oxides too wide, and those of manganese(II)'s compounds too narrow.", "Nothing tests how far the two crystals would react in time, or whether this interface could be grown. Other faces, endings or oxygen contents can give very different values."], "caution": "Some of these results are doubtful; see the notes after them.", "substrate": {"formula": "FeF2", "space_group": "P4_2/mnm", "lattice_lengths_A": [4.618, 4.618, 3.331], "face": "(001)", "cells_in_the_ending": 1, "outer_planes_before_relaxing": "FeF₂, FeF₂ at 1.7 Å", "on_the_relaxed_bare_face": "each element's outermost atom lies at a depth of 0.0 Å for F and 0.2 Å for Fe", "space_group_note": "The group is that without the spins. The cell was relaxed in a magnetic order of lower symmetry.", "hse06_gap_eV": 3.71, "r2scan_rvv10_gap_without_spin_orbit_coupling_eV": 1.29, "spin_orbit_coupling_included": false, "bare_ionisation_energy_eV": 5.39, "bare_electron_affinity_eV": 1.68}, "film": {"formula": "InSb", "space_group": "F-43m", "lattice_lengths_A": [6.528, 6.528, 6.528], "face": "(100)", "cells_in_the_ending": 2, "outer_planes_before_relaxing": "In, Sb₂ at 1.6 Å", "on_the_relaxed_bare_face": "each element's outermost atom lies at a depth of 0.0 Å for In and 0.1 Å for Sb", "note": "The lattice lengths are the unstrained crystal's, and the bare levels the strained film's.", "hse06_gap_eV": 0.09, "r2scan_rvv10_gap_without_spin_orbit_coupling_eV": 0.09, "spin_orbit_coupling_included": true, "bare_ionisation_energy_eV": 4.36, "bare_electron_affinity_eV": 4.27}, "fit": "2 cells of InSb(100) on 2 of FeF₂(001), with [001] along [110], in 42.7 Å² and 112 atoms; the film is strained by +0.1% and +0.1% in the plane and +0.0% along its normal", "values": {"valence_offset_eV": 1.2, "conduction_offset_eV": -2.42, "work_of_separation_J_per_m2": 0.78, "shortest_distance_across_A": 2.32, "interface_dipole_eV": 0.17, "alignment": "straddling (type I), with the lower conduction edge in InSb and the higher valence edge in InSb"}, "standard_errors": {"valence_offset_eV": 0.2, "conduction_offset_eV": 0.2, "interface_dipole_eV": 0.2}, "definitions": {"valence_offset_eV": "The film's valence edge less the substrate's.", "conduction_offset_eV": "The film's conduction edge less the substrate's.", "work_of_separation_J_per_m2": "The energy to part the interface into two relaxed slabs, with the film still strained.", "shortest_distance_across_A": "The shortest distance between an atom of the substrate and one of the film.", "interface_dipole_eV": "How far joining raises the film's levels against the substrate's, from where a common vacuum level puts them.", "standard_errors": "Rough allowances for tied endings, a field in a slab, charge in r²SCAN's bands or a semimetal's gap on the k-mesh. They aren't statistical, and leave out the method's own error."}, "search": ["the learned potential PET-MAD, with D3's dispersion, relaxed 32 placings of 2 pairs of endings, and has a work of separation of 0.89 J/m² for this one", "FeF₂ ends, before relaxing and in one cell of its face, in FeF₂, FeF₂ at 1.7 Å", "InSb(100) is made neutral by a partly filled outer plane, and ends, before relaxing and in 2 cells of its face, in In, Sb₂ at 1.6 Å", "the potential has no spin, and was given Zn in place of Fe"], "other_endings": ["in the same DFT with InSb ending in Sb, In₂ at 1.6 Å, which ranks 0.33 J/m² behind: valence offset +1.25 eV, conduction offset −2.37 eV, dipole +0.13 eV and work of separation 0.74 J/m², with a bare ionisation energy of 4.27 eV for InSb and In–F nearest across (its joined cell's furthest atom, of In, moved 2.76 Å; less sure, for a field in a slab, charge in r²SCAN's own bands, states deep in a bare slab's gap, a rearranged joined cell and a rearranged bare slab)"], "bonding": "shortest distance across 2.32 Å (In–F, the film's atom first); contacts within 1.17 times their covalent radii and 0.7 Å of both atoms' shortest: In–F 2.3 per nm² at 2.32 Å, Sb–Fe 4.7 per nm² at 2.70 Å", "magnetism": ["bulk FeF₂ is antiferromagnetic, with 3.7 µB on Fe, which came lowest from 7 collinear starts in VASP's r²SCAN before it was relaxed; longer and non-collinear orders weren't tried, and the real crystal's may differ", "in our DFT code's spheres, which differ from VASP's, its magnetic atoms nearest the interface have 3.2 µB on Fe, against 3.2 µB on Fe at the bare face; inside the slab they have 3.4 µB on Fe", "FeF₂'s cells are counted as magnetic ones, and its slab's moments needn't cancel", "with spins started as in the bulk, the joined cell has −0.1 µB, and its parts 0.0"], "moments_of_the_structures_atoms_bohr_magnetons": [-3.17, -0.04, -0.04, 3.35, -0.03, -0.03, -3.39, 0.01, 0.01, 3.38, -0.01, -0.01, -3.38, 0.0, 0.0, 3.38, -0.0, -0.0, -3.38, 0.0, 0.0, 3.38, -0.0, -0.0, -3.38, 0.0, 0.0, 3.38, -0.0, -0.0, -3.38, 0.01, 0.01, 3.39, -0.01, -0.0, -3.4, 0.02, 0.0, 3.25, 0.02, 0.04, -3.17, -0.04, -0.04, 3.35, -0.03, -0.03, -3.39, 0.01, 0.01, 3.38, -0.01, -0.01, -3.38, 0.0, 0.0, 3.38, -0.0, -0.0, -3.38, 0.0, 0.0, 3.38, -0.0, -0.0, -3.38, 0.0, 0.0, 3.38, -0.0, -0.0, -3.38, 0.01, 0.01, 3.39, -0.0, -0.01, -3.4, 0.01, 0.01, 3.25, 0.05, 0.02, -0.0, 0.0, 0.0, 0.0, 0.0, 0.0, 0.0, 0.0, 0.0, 0.0, 0.0, 0.0, 0.0, 0.0, 0.0, 0.0, 0.0, 0.0, 0.0, 0.0, 0.0, 0.01, 0.01, 0.01, 0.01, 0.01, 0.01, -0.0], "structure": {"cell_A": [[4.618, 4.618, 0.0], [-4.618, 4.618, 0.0], [0.0, 0.0, 57.6]], "symbols": "Fe F F Fe F F Fe F F Fe F F Fe F F Fe F F Fe F F Fe F F Fe F F Fe F F Fe F F Fe F F Fe F F Fe F F Fe F F Fe F F Fe F F Fe F F Fe F F Fe F F Fe F F Fe F F Fe F F Fe F F Fe F F Fe F F Fe F F Fe F F In Sb Sb In In Sb Sb In In Sb Sb In In Sb Sb In In Sb Sb In In Sb Sb In In Sb Sb In", "substrate_atoms": 84, "positions_from_the_learned_potential_A": [[-2.31, 6.93, 7.34], [-1.01, 5.62, 7.13], [1.01, 3.61, 7.13], [-0.0, 0.0, 8.62], [-1.37, 7.86, 8.82], [1.37, 1.37, 8.82], [2.31, 2.31, 10.38], [-0.91, 5.53, 10.31], [0.91, 3.72, 10.31], [0.0, 0.0, 11.91], [3.23, 3.23, 11.91], [1.39, 1.39, 11.91], [2.31, 2.31, 13.57], [-0.92, 5.54, 13.57], [0.92, 3.7, 13.57], [0.0, 0.0, 15.24], [3.23, 3.23, 15.24], [1.39, 1.39, 15.24], [2.31, 2.31, 16.9], [-0.92, 5.54, 16.9], [0.92, 3.7, 16.9], [0.0, 0.0, 18.57], [3.23, 3.23, 18.57], [1.39, 1.39, 18.57], [2.31, 2.31, 20.23], [-0.92, 5.54, 20.23], [0.92, 3.7, 20.23], [0.0, 0.0, 21.9], [3.23, 3.23, 21.9], [1.39, 1.39, 21.9], [2.31, 2.31, 23.56], [-0.92, 5.54, 23.56], [0.92, 3.7, 23.56], [0.01, 0.02, 25.11], [3.1, 3.36, 25.16], [1.41, 1.41, 25.16], [2.23, 2.47, 26.73], [-0.82, 5.78, 26.54], [0.65, 3.65, 26.83], [-4.3, 4.59, 28.23], [3.04, 3.52, 28.33], [-2.72, 5.76, 28.18], [-2.31, 2.31, 7.34], [3.61, 5.62, 7.13], [-3.61, 3.61, 7.13], [-0.0, 4.62, 8.62], [-1.37, 3.24, 8.82], [1.37, 5.99, 8.82], [2.31, 6.93, 10.38], [-0.91, 0.91, 10.31], [-3.71, 3.72, 10.31], [0.0, 4.62, 11.91], [-1.39, 3.23, 11.91], [1.39, 6.01, 11.91], [-2.31, 2.31, 13.57], [-0.92, 0.92, 13.57], [-3.7, 3.7, 13.57], [0.0, 4.62, 15.24], [-1.39, 3.23, 15.24], [1.39, 6.01, 15.24], [-2.31, 2.31, 16.9], [-0.92, 0.92, 16.9], [-3.7, 3.7, 16.9], [0.0, 4.62, 18.57], [-1.39, 3.23, 18.57], [1.39, 6.01, 18.57], [-2.31, 2.31, 20.23], [-0.92, 0.92, 20.23], [-3.7, 3.7, 20.23], [0.0, 4.62, 21.9], [-1.39, 3.23, 21.9], [1.39, 6.01, 21.9], [-2.31, 2.31, 23.56], [-0.92, 0.92, 23.56], [-3.7, 3.7, 23.56], [0.0, 4.58, 25.11], [-1.45, 3.23, 25.17], [1.5, 5.9, 25.16], [2.31, 6.8, 26.74], [-0.71, 0.97, 26.82], [0.82, 8.16, 26.68], [-0.62, 4.77, 28.17], [-1.65, 3.16, 28.31], [1.33, 5.77, 28.26], [-0.12, 2.46, 50.43], [-0.12, 5.14, 50.46], [-0.12, 9.0, 50.47], [-2.43, 4.76, 48.77], [2.19, 4.76, 48.77], [2.18, 2.45, 47.11], [-2.41, 2.45, 47.11], [-0.12, 2.45, 45.49], [-0.12, 7.06, 45.49], [-0.12, 4.76, 43.86], [-0.12, 0.14, 43.86], [-2.43, 4.76, 42.23], [2.19, 4.76, 42.23], [2.19, 2.45, 40.6], [-2.43, 2.45, 40.6], [-0.12, 2.45, 38.96], [-0.12, 7.06, 38.96], [-0.12, 4.76, 37.33], [-0.12, 0.14, 37.33], [-2.43, 4.76, 35.7], [2.19, 4.76, 35.7], [2.21, 2.46, 34.09], [-2.42, 2.43, 34.1], [-0.1, 2.46, 32.46], [-0.1, 7.05, 32.43], [-0.44, 4.74, 30.85], [-4.45, 4.77, 30.86], [2.18, 4.74, 29.94]], "relaxed_positions_A": [[-2.31, 6.93, 7.34], [-1.01, 5.62, 7.13], [1.01, 3.61, 7.13], [-0.0, 0.0, 8.62], [-1.37, 7.86, 8.82], [1.37, 1.37, 8.82], [2.31, 2.31, 10.38], [-0.91, 5.53, 10.31], [0.91, 3.72, 10.31], [0.0, 0.0, 11.91], [3.23, 3.23, 11.91], [1.39, 1.39, 11.91], [2.31, 2.31, 13.57], [-0.92, 5.54, 13.57], [0.92, 3.7, 13.57], [0.0, 0.0, 15.24], [3.23, 3.23, 15.24], [1.39, 1.39, 15.24], [2.31, 2.31, 16.9], [-0.92, 5.54, 16.9], [0.92, 3.7, 16.9], [0.0, 0.0, 18.57], [3.23, 3.23, 18.57], [1.39, 1.39, 18.57], [2.31, 2.31, 20.23], [-0.92, 5.54, 20.23], [0.92, 3.7, 20.23], [0.0, 0.0, 21.9], [3.23, 3.23, 21.9], [1.39, 1.39, 21.9], [2.31, 2.31, 23.56], [-0.92, 5.54, 23.56], [0.92, 3.7, 23.56], [0.01, 0.01, 25.2], [3.15, 3.32, 25.2], [1.41, 1.38, 25.22], [2.28, 2.41, 26.89], [-0.84, 5.71, 26.76], [0.78, 3.68, 26.9], [-4.45, 4.57, 28.46], [3.13, 3.46, 28.52], [-3.0, 5.79, 28.33], [-2.31, 2.31, 7.34], [3.61, 5.62, 7.13], [-3.61, 3.61, 7.13], [-0.0, 4.62, 8.62], [-1.37, 3.24, 8.82], [1.37, 5.99, 8.82], [2.31, 6.93, 10.38], [-0.91, 0.91, 10.31], [-3.71, 3.72, 10.31], [0.0, 4.62, 11.91], [-1.39, 3.23, 11.91], [1.39, 6.01, 11.91], [-2.31, 2.31, 13.57], [-0.92, 0.92, 13.57], [-3.7, 3.7, 13.57], [0.0, 4.62, 15.24], [-1.39, 3.23, 15.24], [1.39, 6.01, 15.24], [-2.31, 2.31, 16.9], [-0.92, 0.92, 16.9], [-3.7, 3.7, 16.9], [0.0, 4.62, 18.57], [-1.39, 3.23, 18.57], [1.39, 6.01, 18.57], [-2.31, 2.31, 20.23], [-0.92, 0.92, 20.23], [-3.7, 3.7, 20.23], [0.0, 4.62, 21.9], [-1.39, 3.23, 21.9], [1.39, 6.01, 21.9], [-2.31, 2.31, 23.56], [-0.92, 0.92, 23.56], [-3.7, 3.7, 23.56], [-0.02, 4.6, 25.2], [-1.43, 3.24, 25.23], [1.45, 5.92, 25.19], [2.29, 6.83, 26.88], [-0.83, 0.94, 26.88], [0.82, 8.16, 26.78], [-0.3, 4.67, 28.44], [-1.54, 3.24, 28.42], [1.33, 5.85, 28.48], [-0.11, 2.46, 50.72], [-0.11, 5.14, 50.76], [-0.11, 9.0, 50.77], [-2.42, 4.76, 49.06], [2.2, 4.76, 49.06], [2.19, 2.45, 47.4], [-2.4, 2.45, 47.4], [-0.11, 2.45, 45.79], [-0.11, 7.06, 45.79], [-0.11, 4.76, 44.16], [-0.11, 0.14, 44.16], [-2.42, 4.76, 42.52], [2.2, 4.76, 42.52], [2.2, 2.45, 40.89], [-2.42, 2.45, 40.89], [-0.11, 2.45, 39.26], [-0.11, 7.06, 39.26], [-0.11, 4.76, 37.63], [-0.11, 0.14, 37.63], [-2.42, 4.76, 36.0], [2.2, 4.76, 36.0], [2.22, 2.46, 34.37], [-2.43, 2.43, 34.37], [-0.11, 2.47, 32.78], [-0.1, 7.08, 32.72], [-0.51, 4.75, 31.14], [-4.36, 4.8, 31.14], [2.19, 4.74, 30.33]], "largest_force_eV_per_A": 0.068}, "notes_on_the_results": {"warnings": ["The slab of FeF₂ carries a field, by which its levels are put 0.24 eV higher at the interface than in its middle. The values are less sure for that.", "InSb's bare levels, and so the dipole, are those of its partly filled plane, and may be far from a real surface's. So may the line-up, where the crystals hardly bond.", "r²SCAN inverts InSb's bands, at least with spin–orbit coupling, so its shifts are those of its p and s levels at Γ, which were told apart once beforehand. Its edges are less sure for that.", "In r²SCAN's narrower gaps the two crystals' bands overlap, so charge that passes between them may make the offsets too small.", "FeF₂'s d shells can be filled in several ways of nearly equal energy, and no lower one was sought, in the bulk or in a slab. Its gap and the work are less sure for that.", "Alone, the slab of InSb has rearranged, moving an atom of In by 1.4 Å, much as in the joined cell. Its bare levels are that slab's, and the work is measured against it."]}, "run_times": ["structure search with the learned potential PET-MAD and D3 (112 atoms): 513 s on 16 vCPUs (AMD EPYC).", "r²SCAN+rVV10 potentials and edges of a bulk crystal in our DFT code, 2 runs (2 to 6 atoms): 5 to 6 s each on 16 vCPUs (AMD EPYC).", "HSE06 band edges of a bulk crystal in our DFT code, 2 runs (2 to 6 atoms): 6 to 11 s each on 16 vCPUs (AMD EPYC).", "r²SCAN+rVV10 relaxation of a slab in our DFT code, 5 runs (28 to 112 atoms): 50 to 4,533 s each on 16 vCPUs (AMD EPYC, Intel Xeon).", "r²SCAN+rVV10 single point of a slab in our DFT code, 4 runs (28 to 112 atoms): 14 to 1,308 s each on 16 vCPUs (AMD EPYC).", "r²SCAN+rVV10 relaxation of a slab in our DFT code (112 atoms): 2,948 s on 60 vCPUs (AMD EPYC).", "r²SCAN+rVV10 single point of a slab in our DFT code (112 atoms): 348 s on 60 vCPUs (AMD EPYC)."]}